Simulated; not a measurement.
{"film": "amorphous In–Ga–Zn oxide (In:Ga:Zn = 1:1:2)", "defect": "one added O", "series": "Added O atoms in amorphous In–Ga–Zn oxide (In:Ga:Zn = 1:1:2), from site to site", "method": "Plane-wave PAW DFT in our DFT code, at the one k-point (¼, ¼, ¼) and at the film's own fixed lattice. r²SCAN found the structures, with the middle of a smooth cutoff at 330 eV in the searches and then at 540 eV. HSE06, DD-PBE0 and HISS are single points at those structures, at 510 eV. DD-PBE0 has 1/ε∞ = 0.28 of exact exchange, by the film's calculated ε∞, and HISS is a double range-separated hybrid. An even number of electrons was relaxed without spin, and then tested for a lower magnetic state in r²SCAN, but in the hybrids only at a peroxide's saddles with a narrow gap. \"HSE06, relaxed\" is no single point, but has each structure converged again in HSE06. At each charge DFT relaxed starting structures about the site. Where a first round of those gave a form of the wanted sort, with an even number of electrons, a learned potential proposed more. The lowest form of that sort was taken, which needn't be the lowest in the cell. Where hops were searched, it then settled, step by step, into any lower minimum that it reaches with its charge kept, either over less than 0.2 eV or, if that minimum is no hop away, by a way no higher than its lowest hop. The film wasn't annealed about it. At −2 the added O is an oxide ion like the rest, and is taken to be the one that is left over when all O are matched to the perfect film's sites by the least movement. At 0 two O are bonded, as a peroxide. The first starts lay within about 3.5 Å of the chosen O, and were followed wherever they relaxed to. The charge −1, which has one hole within 4.2 Å of the added O, was searched from their forms. A single hole counts as trapped if two atoms have at least 0.45 of its spin in r²SCAN, by Hirshfeld's moments. r²SCAN tends to spread a hole, and to distort the film too little about it. It may find none where a hybrid would, and the hybrids' single points may bind one too weakly. That, or a missed form, would make the correlation energy U too low. So a hole was also relaxed in HSE06 directly, with the metals pushed back from one O near the defect, and the spin set there. It began from r²SCAN's lowest minimum, or from the form with no hole, and r²SCAN's starts may include its result. In \"HSE06, relaxed\", levels and comparisons between sites take the lower of the two forms, unless that hole went over 4.2 Å away. Where it's over 0.1 eV the lower, those comparisons leave out the other methods' values that involve this charge, as a film's means always do. They leave out those values in every method where HSE06's hole didn't stay at the defect, and r²SCAN's lies over 0.2 eV above one that spread or went elsewhere. A hop moves the defect by over 1.5 Å, or changes which anions are bonded to each other. It keeps its charge all the way, and in r²SCAN has a barrier back of at least 0.15 eV. Ways on which the charge leaves for a band weren't aimed at, and don't count. An oxide ion often moves by pushing on the next, so any O within 3 Å of it may make that move. But where the spare's own place moves no more than 1.5 Å, it's called a rearrangement, and isn't ranked among the ion's hops. A peroxide's paths were searched without spin, so a lower one on which its two holes part would be missed. A hop's barrier is r²SCAN's highest saddle over the start, with no zero-point energy or correction for images. Where it has several, those within 0.1 eV of that one were tested too, and some lower ones, as where its prefactor is large. So was every saddle at which a peroxide's bond is over 1.6 Å long, or shared with a third O, as the hybrids raise those. Its rate adds the waiting time over any of them that lengthens the wait by a quarter or more in some method. An untested one may still be the slowest. A rate is along that one way, and counts no time in any minimum but the start. A hop's end may fall further. A single hop may be undone, so these aren't the activation energies of diffusion. Climbing-image nudged elastic bands (NEBs) ran towards the likeliest neighbouring minima. A saddle was sought at each hump, and any that converged was relaxed down both sides, until saddles, or NEBs with no hump, joined the two ends, or a few rounds had run. The lowest hops found are given, with each sort of end in turn. Rates are from harmonic transition-state theory with quantum modes and no thermal expansion, times Skodje and Truhlar's tunnelling factor for a parabolic barrier. A prefactor is one saddle's rate divided by exp(−barrier/kT), so it includes the zero-point energy, which the barrier leaves out. Every method's rate has r²SCAN's prefactor, in which any other mode within 15 cm⁻¹ of zero counts as 15. The modes are the whole cell's, at the lower cutoff. Structures and charges are r²SCAN's. A way that was still unjoined after a few rounds of NEBs was dropped, unless those put it under every joined hop, in which case more were run. In, Ga and Zn count as bonded to O, F or N within 2.65, 2.35 and 2.5 Å, and to Cl within 0.35 more. Two anions are bonded within 2.1 Å, or 2.3 with Cl. A metal's count of O leaves out an added O₂. Its bond to O is broken or made if it passes that length by 0.15 Å on both sides.", "film's_making": "The film is modelled by 8 cubic, periodic and stoichiometric cells of 162 atoms, with no surface and no hydrogen of their own. A learned potential cooled each from a melt, at 30 K/ps from 1,900 to 700 K, at no pressure. Most compositions were cooled more slowly, but those like this one then tend to crystallise. r²SCAN relaxed the cells to zero pressure, though a cube keeps a shear stress of about 1 GPa, and aged them: it put a vacancy (neutral, and +2) or a proton at each O, or a hydride beside each metal atom, relaxed, undid that and relaxed again, and kept any form that was over 0.04 eV lower with no O–O or metal–metal bond. A wider search can still find lower ones. A sputtered or ALD film isn't made so, and its structure may differ.", "known_errors": "At 14 sites of seven such defects in two compositions, r²SCAN's search was repeated with about twice the starts and paths. Two, of F and Cl in an O's place, found lower starts and hadn't ended. Of the others' 14 lowest barriers, eight stayed within 0.05 eV, and six fell, by 3 to 23%, so a lower hop is often missed. Converged again in cells four times as large, in r²SCAN at the lower cutoff, 13 barriers moved by 0.06 eV (root mean square; 4% of their mean), and one of them by about 20%. Another, which moves 26 atoms, didn't converge there. At the same structures, 94 r²SCAN barriers, none of them O₂'s, differed in VASP by 0.05 eV (root mean square; 4% of their mean), and the oxide ion's by 9%. Against the RPA at the same structures, 131 barriers of F, Cl, N₂ and the oxide ion differed by 8% in r²SCAN, 4% in HSE06, 5% in DD-PBE0 and 14% in HISS (root mean squares, over their mean of 1.3 eV). But 31 of a peroxide were on average 5% under the RPA's in r²SCAN, and 28% over it in HSE06, 33% in DD-PBE0 and 55% in HISS. These defects' prefactors weren't tested, and nor was the harmonic approximation.", "lab_check": "We know of no measured barrier or rate that is surely this defect's, so these values are unchecked.", "cell": {"atoms": "In18 Ga18 Zn36 O90", "side_Å": 12.61, "film's_density_g/cm³": 5.67}, "site": "cell 3, site 109, an O that was chosen at random, apart from its cell's others", "charges": [{"charge": "−2", "start": {"it_is": "an oxide ion", "its_anions": [{"atom": "O", "its_metals_(and_how_many_O_each_has)": "Ga at 1.90 Å (5 O), Zn at 1.95 Å (4 O), Zn at 2.01 Å (4 O), In at 2.26 Å (7 O)", "Bader_charge_e": -1.28}]}, "other_charges'_lowest_forms,_with_electrons_at_the_conduction_edge": {"0": {"away_Å": 1.8, "over_this_start,_with_that_move_but_no_barrier_eV": {"r²SCAN": 1.32, "HSE06": 1.74, "DD-PBE0": 2.59, "HISS": 2.69, "HSE06, relaxed": 1.78}}, "−1": {"away_Å": 2.7, "over_this_start,_with_that_move_but_no_barrier_eV": {"r²SCAN": 0.82, "HSE06": 1.26, "DD-PBE0": 1.71, "HISS": 1.82, "HSE06, relaxed": 1.28}}}, "search": "22 relaxations at neighbouring places, 27 NEBs and 28 saddles, some of which may be the same", "hops": [{"hop": "the spare oxide ion moves on", "the_spare's_place_moves,_whichever_O_takes_it,_by_Å": 3.85, "saddles_on_the_way": 3, "film's_change": {"furthest_move": "O by 1.69 Å", "move_over_0.5_Å": "4 O and 4 Zn", "bonds_broken": "1 Ga–O and 6 Zn–O", "bonds_made": "1 In–O, 2 Ga–O and 3 Zn–O"}, "saddle": {"its_unstable_mode_moves_most": "O", "moving_O's_metals": "Zn at 1.90 Å (4 O), Zn at 2.05 Å (5 O), In at 2.27 Å (6 O)", "atoms_within_3.5_Å_of_the_moving_O_xyz": "O 0.00 0.00 0.00; Zn 1.34 -1.10 -0.77; Zn -0.88 0.27 -1.83; In 0.01 0.75 2.14; Ga 0.87 2.20 -0.78; O 1.56 1.75 0.94; O -1.30 2.11 -0.79; O 1.03 -0.08 -2.58; O -2.28 0.48 1.60; O -0.18 -1.35 2.48; O -2.05 -1.34 -1.80; In -2.12 -1.71 1.66; O 0.87 -2.94 -0.91; Ga -2.76 1.69 0.28; Zn 3.22 0.64 0.69; O 3.25 -0.73 -0.72; Zn -0.96 -2.91 -1.59", "imaginary_wavenumber_cm⁻¹": 128}, "end": {"it_is": "an oxide ion", "its_anions": [{"atom": "O", "its_metals_(and_how_many_O_each_has)": "Zn at 1.93 Å (4 O), Zn at 2.13 Å (5 O), In at 2.25 Å (6 O), In at 2.36 Å (6 O)", "Bader_charge_e": -1.27}]}, "end_over_the_start_eV": {"r²SCAN": 0.36, "HSE06": 0.46, "DD-PBE0": 0.48, "HISS": 0.57, "HSE06, relaxed": 0.44}, "barrier_eV": {"r²SCAN": 0.73, "HSE06": 0.85, "DD-PBE0": 0.88, "HISS": 1.03}, "barrier's_range_across_methods": {"eV": 0.3, "percent_of_their_mean": 34}, "zero-point_change_eV": -0.07, "other_saddles_that_slow_it": [{"over_r²SCAN's_highest_eV": {"r²SCAN": -0.14, "HSE06": -0.22, "DD-PBE0": -0.23, "HISS": -0.31}, "imaginary_wavenumber_cm⁻¹": 74, "zero-point_change_eV": -0.02, "prefactor_THz": {"100 °C": 5.4, "250 °C": 5.0, "400 °C": 4.8}}], "rates": {"100 °C": {"prefactor_THz": 52.0, "log10_of_the_rate_per_second": {"r²SCAN": 3.8, "HSE06": 2.3, "DD-PBE0": 1.9, "HISS": -0.3}, "range_in_decades": 4.0}, "250 °C": {"prefactor_THz": 40.0, "log10_of_the_rate_per_second": {"r²SCAN": 6.4, "HSE06": 5.4, "DD-PBE0": 5.1, "HISS": 3.6}, "range_in_decades": 2.8}, "400 °C": {"prefactor_THz": 36.0, "log10_of_the_rate_per_second": {"r²SCAN": 7.8, "HSE06": 7.1, "DD-PBE0": 6.9, "HISS": 5.8}, "range_in_decades": 2.0}}, "notes": ["At the saddle, relaxing in HSE06 led to another structure, with a move of 0.7 Å, so that has no value.", "Its rates count the other saddle given too, while the barrier and the prefactor beside them are those of r²SCAN's highest alone. A height over it is from single points at both saddles, as the search left them, with spin tested only at a narrow gap."]}, {"hop": "the spare oxide ion moves on", "the_spare's_place_moves,_whichever_O_takes_it,_by_Å": 4.18, "saddles_on_the_way": 2, "film's_change": {"furthest_move": "O by 1.99 Å", "move_over_0.5_Å": "6 O and 5 Zn", "bonds_broken": "1 In–O, 1 Ga–O and 5 Zn–O", "bonds_made": "2 In–O, 1 Ga–O and 4 Zn–O"}, "saddle": {"its_unstable_mode_moves_most": "O", "moving_O's_metals": "Zn at 1.90 Å (5 O), Zn at 1.96 Å (5 O), In at 2.09 Å (6 O)", "atoms_within_3.5_Å_of_the_moving_O_xyz": "O 0.00 0.00 0.00; Zn 1.40 -0.37 -1.24; Zn -1.87 -0.29 0.51; In 0.05 2.07 0.24; O -1.36 1.31 1.74; O 0.39 1.80 -1.95; Zn -0.32 -0.07 2.82; O 0.93 -2.31 -1.39; Ga -0.90 -2.37 -1.57; O -2.14 -2.12 -0.20; O 3.02 -0.13 -0.17; O -2.79 0.89 -1.12; O 1.44 2.09 2.00; O 1.48 -0.89 2.78; In -1.32 0.92 -2.87; O -1.68 -1.44 2.54; In 2.96 0.35 1.83", "imaginary_wavenumber_cm⁻¹": 98}, "end": {"it_is": "an oxide ion", "its_anions": [{"atom": "O", "its_metals_(and_how_many_O_each_has)": "Zn at 1.93 Å (4 O), Zn at 2.02 Å (5 O), In at 2.13 Å (6 O), In at 2.22 Å (7 O)", "Bader_charge_e": -1.28}]}, "end_over_the_start_eV": {"r²SCAN": 0.68, "HSE06": 0.76, "DD-PBE0": 0.79, "HISS": 0.93, "HSE06, relaxed": 0.73}, "barrier_eV": {"r²SCAN": 0.96, "HSE06": 1.1, "DD-PBE0": 1.15, "HISS": 1.37, "HSE06, relaxed": 1.1}, "barrier's_range_across_methods": {"eV": 0.41, "percent_of_their_mean": 36}, "zero-point_change_eV": -0.11, "rates": {"100 °C": {"prefactor_THz": 1600.0, "log10_of_the_rate_per_second": {"r²SCAN": 2.2, "HSE06": 0.3, "DD-PBE0": -0.3, "HISS": -3.3, "HSE06, relaxed": 0.4}, "range_in_decades": 5.5}, "250 °C": {"prefactor_THz": 1100.0, "log10_of_the_rate_per_second": {"r²SCAN": 5.8, "HSE06": 4.4, "DD-PBE0": 4.0, "HISS": 1.8, "HSE06, relaxed": 4.4}, "range_in_decades": 3.9}, "400 °C": {"prefactor_THz": 950.0, "log10_of_the_rate_per_second": {"r²SCAN": 7.8, "HSE06": 6.7, "DD-PBE0": 6.4, "HISS": 4.7, "HSE06, relaxed": 6.7}, "range_in_decades": 3.0}}, "notes": ["At the end, in r²SCAN, the highest filled level lies over the conduction edge or within 0.3 eV of it, so in a larger cell the band may take its electrons."]}], "barriers_of_the_other_hops_that_were_found,_in_r²SCAN_at_the_lower_cutoff_eV": [1.02, 1.16, 1.18]}, {"charge": "0", "start": {"it_is": "a peroxide ion", "bonds": ["O–O at 1.518 Å"], "its_anions": [{"atom": "O", "its_metals_(and_how_many_O_each_has)": "Ga at 2.14 Å (5 O), Zn at 2.16 Å (5 O), In at 2.22 Å (6 O)", "Bader_charge_e": -0.71}, {"atom": "O", "its_metals_(and_how_many_O_each_has)": "Ga at 1.91 Å (5 O), Zn at 2.10 Å (5 O), Zn at 2.11 Å (5 O)", "Bader_charge_e": -0.74}]}, "other_charges'_lowest_forms,_with_electrons_at_the_conduction_edge": {"−1": {"away_Å": 0.8, "over_this_start,_with_that_move_but_no_barrier_eV": {"r²SCAN": -0.5, "HSE06": -0.48, "DD-PBE0": -0.88, "HISS": -0.87, "HSE06, relaxed": -0.5}}, "−2": {"away_Å": 1.8, "over_this_start,_with_that_move_but_no_barrier_eV": {"r²SCAN": -1.32, "HSE06": -1.74, "DD-PBE0": -2.59, "HISS": -2.69, "HSE06, relaxed": -1.78}}}, "search": "36 relaxations at neighbouring places, 26 NEBs and 33 saddles, some of which may be the same", "hops": [{"hop": "the O–O bond passes to another pair of O", "saddles_on_the_way": 1, "film's_change": {"furthest_move": "O by 2.12 Å", "move_over_0.5_Å": "4 O and 3 Zn", "bonds_broken": "1 Ga–O and 6 Zn–O", "bonds_made": "2 Ga–O and 3 Zn–O"}, "saddle": {"its_unstable_mode_moves_most": "O", "bonds": ["O–O at 1.968 Å", "O–O at 1.901 Å"], "its_anions": [{"atom": "O", "its_metals_(and_how_many_O_each_has)": "Zn at 1.99 Å (4 O), Ga at 2.10 Å (5 O), Ga at 2.16 Å (5 O)", "Bader_charge_e": -0.73}, {"atom": "O", "its_metals_(and_how_many_O_each_has)": "Ga at 1.93 Å (5 O), Zn at 2.02 Å (4 O), In at 2.36 Å (6 O)", "Bader_charge_e": -1.03}, {"atom": "O", "its_metals_(and_how_many_O_each_has)": "Ga at 1.87 Å (5 O), Zn at 1.99 Å (4 O), In at 2.30 Å (6 O)", "Bader_charge_e": -1.0}], "moving_O's_metals": "Zn at 1.99 Å (4 O), Ga at 2.10 Å (5 O), Ga at 2.16 Å (5 O)", "atoms_within_3.5_Å_of_the_moving_O_xyz": "O 0.00 0.00 0.00; O 1.04 1.37 0.80; O -1.43 -1.16 -0.69; Zn 1.34 -1.42 -0.39; Ga -0.76 1.84 0.68; Ga -1.09 0.36 -1.83; Zn 1.10 0.25 2.45; O -1.25 2.19 -1.07; O 0.58 0.11 -2.75; O -2.30 1.00 1.37; In -2.34 -1.14 1.48; O 1.21 -2.49 1.19; O -0.63 -0.83 2.88; O 3.16 -0.69 -0.47; Zn -0.85 -2.81 -1.71; O 1.11 -2.68 -1.83; Zn 2.25 0.96 -2.49", "imaginary_wavenumber_cm⁻¹": 233}, "end": {"it_is": "a peroxide ion", "bonds": ["O–O at 1.475 Å"], "its_anions": [{"atom": "O", "its_metals_(and_how_many_O_each_has)": "Ga at 1.90 Å (6 O), Zn at 2.06 Å (4 O)", "Bader_charge_e": -0.74}, {"atom": "O", "its_metals_(and_how_many_O_each_has)": "Zn at 2.01 Å (4 O), In at 2.19 Å (6 O)", "Bader_charge_e": -0.66}]}, "end_over_the_start_eV": {"r²SCAN": -0.29, "HSE06": -0.4, "DD-PBE0": -0.41, "HISS": -0.5, "HSE06, relaxed": -0.38}, "barrier_eV": {"r²SCAN": 0.64, "HSE06": 0.96, "DD-PBE0": 1.01, "HISS": 1.18, "HSE06, relaxed": 0.98}, "barrier's_range_across_methods": {"eV": 0.54, "percent_of_their_mean": 56}, "zero-point_change_eV": 0.01, "rates": {"100 °C": {"prefactor_THz": 0.84, "log10_of_the_rate_per_second": {"r²SCAN": 3.2, "HSE06": -1.0, "DD-PBE0": -1.8, "HISS": -4.0, "HSE06, relaxed": -1.3}, "range_in_decades": 7.3}, "250 °C": {"prefactor_THz": 0.87, "log10_of_the_rate_per_second": {"r²SCAN": 5.7, "HSE06": 2.7, "DD-PBE0": 2.2, "HISS": 0.6, "HSE06, relaxed": 2.5}, "range_in_decades": 5.2}, "400 °C": {"prefactor_THz": 0.88, "log10_of_the_rate_per_second": {"r²SCAN": 7.1, "HSE06": 4.8, "DD-PBE0": 4.3, "HISS": 3.1, "HSE06, relaxed": 4.6}, "range_in_decades": 4.0}}}], "barriers_of_the_other_hops_that_were_found,_in_r²SCAN_at_the_lower_cutoff_eV": [0.7, 1.03, 1.06, 1.44, 1.66], "notes": ["r²SCAN's search also met a minimum 0.29 eV under the start, with the defect 3.0 Å away and 7 of the atoms moved by over 0.5 Å.", "In r²SCAN, HSE06, DD-PBE0, HISS and relaxed HSE06, another charge's lowest form lies under the top of every hop that was found, so it may sooner change its charge in a film that has free electrons. Doing so in place may take more."]}], "note_on_the_runs": "A run of rough relaxations has up to four, with the time of all and the steps of the longest.", "run_times": ["rough r²SCAN relaxations of a search, in our DFT code, 15 runs (163 atoms): 319 to 1,455 s each on 4 vCPUs (AMD EPYC, Intel Xeon).", "rough r²SCAN bands, with their saddles and descents, in our DFT code, 53 runs (163 atoms): 209 to 3,719 s each on 4 vCPUs (AMD EPYC, Intel Xeon).", "r²SCAN saddle search and single point, in our DFT code, 3 runs (163 atoms): 210 to 563 s each on 8 vCPUs (AMD EPYC, Intel Xeon).", "single points in HSE06, DD-PBE0, HISS, with the search for lower states, in our DFT code, 6 runs (163 atoms): 705 to 1,726 s each on 16 vCPUs (AMD EPYC, Intel Xeon).", "HSE06 saddle search and single point, in our DFT code, 3 runs (163 atoms): 702 to 4,179 s each on 16 vCPUs (AMD EPYC, Intel Xeon).", "r²SCAN relaxation and single point, in our DFT code, 3 runs (163 atoms): 190 to 252 s each on 8 vCPUs (AMD EPYC, Intel Xeon).", "HSE06 relaxation and single point, in our DFT code, 3 runs (163 atoms): 544 to 778 s each on 16 vCPUs (AMD EPYC, Intel Xeon).", "the whole cell's rough r²SCAN force constants, by finite differences, in our DFT code, 5 runs (163 atoms): 10,968 to 15,530 s each on 4 vCPUs (AMD EPYC).", "the whole cell's rough r²SCAN force constants, by finite differences, in our DFT code, 2 runs (163 atoms): 161 to 192 s each on one H100.", "single points in r²SCAN, HSE06, DD-PBE0, HISS, with the search for lower states, in our DFT code, 4 runs (163 atoms): 40 to 68 s each on one H100."]}